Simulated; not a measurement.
{"series": "Paramagnetic pairs with a vacancy of Si in 4H-SiC, at the charge -3", "what_changes": "its partner (a small v is a vacancy)", "about": "These values are gathered from the members' own records, and the series may have further members that aren't given here. A pair of members is compared in the methods that have both. The methods disagree on it if two put it in opposite orders, each by more than any stated margin, and it's otherwise too close to tell if one is within that margin. Signs are counted likewise. A percentage is null where the mean size is within the margin. Agreement between methods doesn't show that they're right.", "quantities": [{"quantity": "the principal hyperfine coupling of ¹³C, for the shell and along the axis where it's largest in HSE06, in MHz", "methods_and_checks": ["These are calculated by DFT in VASP, in HSE06, a dielectric-dependent PBE0, r²SCAN and PBEsol, all at HSE06's static structure, with no spin–orbit coupling. Even in the hybrids, a small isotropic part can be off by tens of per cent or more for that reason, as each record's tests on radicals show. Each cell has one k-point. For the same spin density a coupling goes as 1/S. Against measured couplings, HSE06's median error in size was 7% for nuclei other than transition-metal guests' own, which passed our check, and 39% for those, which missed it: d³ and d⁵ ions were too small, and the d⁷ and d⁸ ions of Co, Ni and Cu too large."], "members": [{"member": "C_Si, S = 1/2", "note": "on the hexagonal site of Si and the quasi-cubic site of Si", "HSE06": 259.0, "DD-PBE0": 242.0, "r²SCAN": 312.0, "PBEsol": 198.0}, {"member": "Ti_Si, S = 1/2", "note": "on the hexagonal site of Si and the quasi-cubic site of Si", "HSE06": 247.0, "DD-PBE0": 230.0, "r²SCAN": 289.0, "PBEsol": 186.0}, {"member": "v_C, S = 1/2", "note": "on the hexagonal site of C and the quasi-cubic site of Si", "HSE06": 35.1, "DD-PBE0": 34.0, "r²SCAN": 38.5}]}, {"quantity": "the principal hyperfine coupling of ²⁹Si, for the shell and along the axis where it's largest in HSE06, in MHz", "methods_and_checks": ["These are calculated by DFT in VASP, in HSE06, a dielectric-dependent PBE0, r²SCAN and PBEsol, all at HSE06's static structure, with no spin–orbit coupling. Even in the hybrids, a small isotropic part can be off by tens of per cent or more for that reason, as each record's tests on radicals show. Each cell has one k-point. For the same spin density a coupling goes as 1/S. Against measured couplings, HSE06's median error in size was 7% for nuclei other than transition-metal guests' own, which passed our check, and 39% for those, which missed it: d³ and d⁵ ions were too small, and the d⁷ and d⁸ ions of Co, Ni and Cu too large."], "members": [{"member": "C_Si, S = 1/2", "note": "on the hexagonal site of Si and the quasi-cubic site of Si", "HSE06": 41.5, "DD-PBE0": 37.4, "r²SCAN": 41.1, "PBEsol": 29.8}, {"member": "Ti_Si, S = 1/2", "note": "on the hexagonal site of Si and the quasi-cubic site of Si", "HSE06": 35.2, "DD-PBE0": 31.4, "r²SCAN": 34.2}, {"member": "v_C, S = 1/2", "note": "on the hexagonal site of C and the quasi-cubic site of Si", "HSE06": -522.0, "DD-PBE0": -490.0, "r²SCAN": -556.0, "PBEsol": -407.0}]}]}